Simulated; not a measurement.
{"material": "Pm-3m Ni₃Si(111) on P-3m1 BaMg₂Sb₂(0001)", "family": "metals on semiconductors and insulators", "design": {"substrate": "BaMg2Sb2", "film": "Ni3Si", "fit": 1}, "method": "One abrupt interface between two stoichiometric slabs in vacuum, at 0 K, with the film strained to the substrate. Indices are on the axes of each space group's standard setting. Each crystal was relaxed beforehand in r²SCAN+rVV10 in VASP. The learned potential PET-MAD ranked its faces and endings, and with D3 chose the arrangement, and but for magnetic metals and some other magnets set the film's thinning and inner displacements and each slab's far face, which DFT holds as they are. r²SCAN+rVV10 in our DFT code (PAW, 480 eV, dipole correction) relaxed up to 6 Å on each side of the interface, and the same atoms of each slab alone, for up to three pairs of endings. The values are those of the pair with the highest work of separation less the cost of its two cuts, which is the potential's less what the bare slabs gain in DFT. Band edges are those of the unstrained bulk crystals in HSE06, plus any spin–orbit shift from r²SCAN in VASP, lined up by the atoms' potentials in each slab's middle, and followed to the interface along any field there.", "check_against_measurements": {"summary": "The barriers were compared with published measurements on 249 pairs, whatever face was measured and with a pair's two barriers related by its measured gap, and were 0.45 eV off for electrons and 0.53 for holes (root mean square), with the largest misses on wide gaps. Their differences between two substrates under one metal beat predicting none, though for electrons only narrowly without the gaps of over 5 eV, but those between two metals on one substrate didn't: they were 0.44 eV off against 0.38, though 70% of those measured at 0.2 eV or more had the right sign. The works were compared with those of 62 pairs, mostly from liquid drops on ceramics or glass and then raised by 28% (the median by which the solid metals' calculated surface energies exceed their liquids' measured surface tensions), and were 0.76 J/m² too high on average, most of all on nitrides, SiC and diamond, and their differences were worse than predicting none (1.04 against 0.54 J/m²). The dipole is unchecked. Where two metals' barriers were calculated to differ by 0.65 eV or more, the measured difference was typically a third of that, so a ranking of metals is the calculation's, and may not hold in real contacts. The 25 electron barriers that were calculated at 0.6 eV or less, with 1.5 eV or more for holes, were 0.5 eV too low on average. About a fifth of the library was added after this comparison: most of its magnets, ordered alloys and semimetals, every crystal of over 24 atoms, and those with Pr, Nd or a noble gas. Eleven electron barriers with those metals, seven of them Cr's, were then 0.77 eV off, or 0.43 without Cr on BN, which was 2.2 eV too low. Three more were stopped unfinished.", "properties": {"electron barrier": {"bar": "missed, with an error in a change of substrate of 0.63 eV, against a bar of 0.40 and 1.31 for predicting no change", "least_change_taken_as_resolved": "0.65 eV"}, "hole barrier": {"bar": "missed, with an error in a change of substrate of 0.80 eV, against a bar of 0.40 and 1.71 for predicting no change", "least_change_taken_as_resolved": "0.8 eV"}}, "failed": {"a barrier's change between two metals on one substrate": "an error of 0.44 eV, against a bar of 0.40 and 0.38 for predicting no change", "work of separation": "an error in a change of 1.04 J/m², against a bar of 0.45 and 0.54 for predicting no change"}}, "known_limit": "Against measurements of liquid metals on crystals with a gap, this method's works of separation did worse than predicting no change. They are those of ideal, clean faces, and can be many times the measured ones, above all on diamond, SiC and nitrides.", "warnings": ["Nothing tests how far the two crystals would react in time, or whether this interface could be grown. Other faces, endings or oxygen contents can give very different values."], "caution": "Some of these results are doubtful; see the notes after them.", "substrate": {"formula": "BaMg2Sb2", "space_group": "P-3m1", "lattice_lengths_A": [4.776, 4.776, 8.149], "face": "(0001)", "cells_in_the_ending": 1, "outer_planes_before_relaxing": "Mg, Sb at 0.9 Å", "on_the_relaxed_bare_face": "each element's outermost atom lies at a depth of 0.0 Å for Mg, 0.5 Å for Sb and 2.8 Å for Ba", "hse06_gap_eV": 1.17, "r2scan_rvv10_gap_without_spin_orbit_coupling_eV": 1.16, "spin_orbit_coupling_included": true, "bare_ionisation_energy_eV": 4.18, "bare_electron_affinity_eV": 3.01}, "film": {"formula": "Ni3Si", "space_group": "Pm-3m", "lattice_lengths_A": [3.458, 3.458, 3.458], "face": "(111)", "cells_in_the_ending": 1, "outer_planes_before_relaxing": "Ni₃Si, Ni₃Si at 2.0 Å", "on_the_relaxed_bare_face": "each element's outermost atom lies at a depth of 0.0 Å for Si and 0.0 Å for Ni", "note": "The lattice lengths are the unstrained crystal's, and the bare levels the strained film's.", "bare_work_function_eV": 5.25}, "fit": "1 cell of Ni₃Si(111) on 1 of BaMg₂Sb₂(0001), with [01-1] along [11-20], in 19.8 Å² and 39 atoms; the film is strained by −2.3% and −2.3% in the plane and +1.6% along its normal", "values": {"electron_barrier_eV": -0.03, "hole_barrier_eV": 1.19, "work_of_separation_J_per_m2": 2.02, "shortest_distance_across_A": 2.54, "interface_dipole_eV": 2.27}, "standard_errors": {"electron_barrier_eV": 0.2, "hole_barrier_eV": 0.2, "interface_dipole_eV": 0.2}, "definitions": {"electron_barrier_eV": "The substrate's conduction edge less the Fermi level.", "hole_barrier_eV": "The Fermi level less the substrate's valence edge.", "work_of_separation_J_per_m2": "The energy to part the interface into two relaxed slabs, with the film still strained.", "shortest_distance_across_A": "The shortest distance between an atom of the substrate and one of the film.", "interface_dipole_eV": "How far joining raises the film's levels against the substrate's, from where a common vacuum level puts them.", "standard_errors": "Rough allowances for tied endings, a field in a slab, charge in r²SCAN's bands or a semimetal's gap on the k-mesh. They aren't statistical, and leave out the method's own error."}, "search": ["the learned potential PET-MAD, with D3's dispersion, relaxed 32 placings, and has a work of separation of 2.11 J/m² for this one", "BaMg₂Sb₂ ends, before relaxing and in one cell of its face, in Mg, Sb at 0.9 Å", "Ni₃Si ends, before relaxing and in one cell of its face, in Ni₃Si, Ni₃Si at 2.0 Å"], "other_endings": [], "bonding": "shortest distance across 2.54 Å (Ni–Mg, the film's atom first); contacts within 1.17 times their covalent radii and 0.7 Å of both atoms' shortest: Ni–Mg 15.2 per nm² at 2.54 Å, Ni–Sb 15.2 per nm² at 2.74–2.76 Å", "structure": {"cell_A": [[4.776, 0.0, 0.0], [-2.388, 4.136, 0.0], [0.0, 0.0, 48.0]], "symbols": "Mg Sb Ba Sb Mg Mg Sb Ba Sb Mg Mg Sb Ba Sb Mg Ni Ni Ni Si Ni Ni Ni Si Ni Ni Ni Si Ni Ni Ni Si Ni Ni Ni Si Ni Ni Ni Si", "substrate_atoms": 15, "positions_from_the_learned_potential_A": [[2.38, 1.38, 7.06], [-0.0, 2.76, 7.6], [0.0, 0.0, 9.9], [2.39, 1.38, 12.08], [0.0, 2.76, 12.96], [2.39, 1.38, 14.98], [0.0, 2.76, 15.86], [0.0, 0.0, 18.04], [2.39, 1.38, 20.23], [0.0, 2.76, 21.11], [2.39, 1.38, 23.13], [0.0, 2.76, 24.01], [-2.39, 4.14, 26.12], [2.4, 1.38, 28.46], [0.01, 2.76, 28.71], [2.41, 2.74, 40.93], [1.23, 0.69, 40.93], [3.6, 0.69, 40.93], [0.02, 2.75, 40.94], [0.02, 1.37, 38.92], [1.21, 3.44, 38.92], [-1.17, 3.44, 38.92], [2.41, 1.37, 38.96], [0.02, 4.13, 36.92], [-1.17, 2.06, 36.92], [1.22, 2.06, 36.92], [-2.37, 4.13, 36.91], [2.41, 2.75, 34.9], [1.22, 0.69, 34.89], [3.6, 0.68, 34.9], [0.03, 2.75, 34.92], [0.02, 1.38, 32.88], [1.21, 3.43, 32.88], [-1.16, 3.44, 32.88], [2.41, 1.37, 32.88], [2.41, 0.01, 30.83], [3.59, 2.06, 30.83], [1.22, 2.06, 30.82], [-2.37, 4.13, 30.98]], "relaxed_positions_A": [[2.38, 1.38, 7.06], [-0.0, 2.76, 7.6], [0.0, 0.0, 9.9], [2.39, 1.38, 12.08], [0.0, 2.76, 12.96], [2.39, 1.38, 14.98], [0.0, 2.76, 15.86], [0.0, 0.0, 18.04], [2.39, 1.38, 20.23], [0.0, 2.76, 21.11], [2.39, 1.38, 23.13], [0.0, 2.76, 24.01], [-2.38, 4.13, 26.13], [2.4, 1.38, 28.46], [0.01, 2.76, 28.74], [2.41, 2.74, 40.99], [1.22, 0.69, 40.98], [3.59, 0.69, 40.99], [0.02, 2.75, 40.99], [0.02, 1.37, 38.97], [1.21, 3.44, 38.97], [-1.18, 3.44, 38.97], [2.41, 1.37, 39.01], [0.02, 4.13, 36.97], [-1.17, 2.06, 36.97], [1.22, 2.06, 36.97], [-2.37, 4.13, 36.96], [2.41, 2.75, 34.93], [1.22, 0.68, 34.93], [3.61, 0.68, 34.92], [0.02, 2.75, 34.99], [0.03, 1.38, 32.9], [1.21, 3.43, 32.9], [-1.16, 3.43, 32.91], [2.41, 1.37, 32.95], [2.41, 0.01, 30.86], [3.59, 2.05, 30.86], [1.23, 2.05, 30.84], [-2.36, 4.13, 31.03]], "largest_force_eV_per_A": 0.013}, "notes_on_the_results": {"warnings": ["The Fermi level has reached r²SCAN's own conduction band, whose carriers hold it back, so the barriers are less sure. The edges are read just behind the relaxed atoms.", "A negative barrier's size isn't reliable, since the edges were corrected after the charge had settled, and the k-mesh misses the band's extremum. It means that there is little or no barrier, and that the other is about the gap."]}, "run_times": ["structure search with the learned potential PET-MAD and D3 (39 atoms): 90 s on 16 vCPUs (AMD EPYC).", "r²SCAN+rVV10 potentials and edges of a bulk crystal in our DFT code (5 atoms): 6 s on 16 vCPUs (AMD EPYC).", "HSE06 band edges of a bulk crystal in our DFT code (5 atoms): 8 s on 16 vCPUs (AMD EPYC).", "r²SCAN+rVV10 relaxation of a slab in our DFT code, 3 runs (15 to 39 atoms): 19 to 105 s each on 16 vCPUs (Intel Xeon).", "r²SCAN+rVV10 single point of a slab in our DFT code, 3 runs (15 to 39 atoms): 25 to 76 s each on 16 vCPUs (AMD EPYC, Intel Xeon)."]}